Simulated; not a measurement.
{"material": "Pm-3m SmRh(111) on P6₃/mmc WS₂(0001)", "family": "metals on semiconductors and insulators", "design": {"substrate": "WS2", "film": "SmRh", "fit": 1}, "method": "One abrupt interface between two stoichiometric slabs in vacuum, at 0 K, with the film strained to the substrate. Indices are on the axes of each space group's standard setting. Each crystal was relaxed beforehand in r²SCAN+rVV10 in VASP. The learned potential PET-MAD ranked its faces and endings, and with D3 chose the arrangement, and but for magnetic metals and some other magnets set the film's thinning and inner displacements and each slab's far face, which DFT holds as they are. r²SCAN+rVV10 in our DFT code (PAW, 480 eV, dipole correction) relaxed up to 6 Å on each side of the interface, and the same atoms of each slab alone, for up to three pairs of endings. The values are those of the pair with the highest work of separation less the cost of its two cuts, which is the potential's less what the bare slabs gain in DFT. Band edges are those of the unstrained bulk crystals in HSE06, plus any spin–orbit shift from r²SCAN in VASP, lined up by the atoms' potentials in each slab's middle, and followed to the interface along any field there.", "check_against_measurements": {"summary": "The barriers were compared with published measurements on 249 pairs, whatever face was measured and with a pair's two barriers related by its measured gap, and were 0.45 eV off for electrons and 0.53 for holes (root mean square), with the largest misses on wide gaps. Their differences between two substrates under one metal beat predicting none, though for electrons only narrowly without the gaps of over 5 eV, but those between two metals on one substrate didn't: they were 0.44 eV off against 0.38, though 70% of those measured at 0.2 eV or more had the right sign. The works were compared with those of 62 pairs, mostly from liquid drops on ceramics or glass and then raised by 28% (the median by which the solid metals' calculated surface energies exceed their liquids' measured surface tensions), and were 0.76 J/m² too high on average, most of all on nitrides, SiC and diamond, and their differences were worse than predicting none (1.04 against 0.54 J/m²). The dipole is unchecked. Where two metals' barriers were calculated to differ by 0.65 eV or more, the measured difference was typically a third of that, so a ranking of metals is the calculation's, and may not hold in real contacts. The 25 electron barriers that were calculated at 0.6 eV or less, with 1.5 eV or more for holes, were 0.5 eV too low on average. About a fifth of the library was added after this comparison: most of its magnets, ordered alloys and semimetals, every crystal of over 24 atoms, and those with Pr, Nd or a noble gas. Eleven electron barriers with those metals, seven of them Cr's, were then 0.77 eV off, or 0.43 without Cr on BN, which was 2.2 eV too low. Three more were stopped unfinished.", "properties": {"electron barrier": {"bar": "missed, with an error in a change of substrate of 0.63 eV, against a bar of 0.40 and 1.31 for predicting no change", "least_change_taken_as_resolved": "0.65 eV"}, "hole barrier": {"bar": "missed, with an error in a change of substrate of 0.80 eV, against a bar of 0.40 and 1.71 for predicting no change", "least_change_taken_as_resolved": "0.8 eV"}}, "failed": {"a barrier's change between two metals on one substrate": "an error of 0.44 eV, against a bar of 0.40 and 0.38 for predicting no change", "work of separation": "an error in a change of 1.04 J/m², against a bar of 0.45 and 0.54 for predicting no change"}}, "known_limit": "Against measurements of liquid metals on crystals with a gap, this method's works of separation did worse than predicting no change. They are those of ideal, clean faces, and can be many times the measured ones, above all on diamond, SiC and nitrides. Where our DFT code holds a lanthanide's 4f shell in the core, it uses pslibrary's PAW files with an added f projector. That projector was set by agreement with VASP, so a repeat in VASP isn't wholly independent.", "warnings": ["The 4f electrons of Sm are held in the core, as for a trivalent atom, by pslibrary's PAW files with an added f projector that was set by agreement with VASP.", "Nothing tests how far the two crystals would react in time, or whether this interface could be grown. Other faces, endings or oxygen contents can give very different values."], "substrate": {"formula": "WS2", "space_group": "P6_3/mmc", "lattice_lengths_A": [3.167, 3.167, 12.419], "face": "(0001)", "cells_in_the_ending": 1, "outer_planes_before_relaxing": "S, W at 1.6 Å", "on_the_relaxed_bare_face": "each element's outermost atom lies at a depth of 0.0 Å for S and 1.6 Å for W", "hse06_gap_eV": 1.5, "r2scan_rvv10_gap_without_spin_orbit_coupling_eV": 1.11, "spin_orbit_coupling_included": true, "bare_ionisation_energy_eV": 5.46, "bare_electron_affinity_eV": 3.95}, "film": {"formula": "SmRh", "space_group": "Pm-3m", "lattice_lengths_A": [3.468, 3.468, 3.468], "face": "(111)", "cells_in_the_ending": 1, "outer_planes_before_relaxing": "Rh, Sm at 1.0 Å, Rh at 2.0 Å", "on_the_relaxed_bare_face": "each element's outermost atom lies at a depth of 0.0 Å for Rh and 0.3 Å for Sm", "note": "The lattice lengths are the unstrained crystal's, and the bare levels the strained film's.", "bare_work_function_eV": 3.75}, "fit": "3 cells of SmRh(111) on 7 of WS₂(0001), with [11-2] along [5-4-10], in 60.8 Å² and 120 atoms; the film is strained by −1.4% and −1.4% in the plane and +1.6% along its normal", "values": {"electron_barrier_eV": 0.49, "hole_barrier_eV": 1.01, "work_of_separation_J_per_m2": 1.19, "shortest_distance_across_A": 2.34, "interface_dipole_eV": -0.69}, "standard_errors": {}, "definitions": {"electron_barrier_eV": "The substrate's conduction edge less the Fermi level.", "hole_barrier_eV": "The Fermi level less the substrate's valence edge.", "work_of_separation_J_per_m2": "The energy to part the interface into two relaxed slabs, with the film still strained.", "shortest_distance_across_A": "The shortest distance between an atom of the substrate and one of the film.", "interface_dipole_eV": "How far joining raises the film's levels against the substrate's, from where a common vacuum level puts them."}, "search": ["the learned potential PET-MAD, with D3's dispersion, relaxed 32 placings of 2 pairs of endings, and has a work of separation of 1.66 J/m² for this one", "WS₂ ends, before relaxing and in one cell of its face, in S, W at 1.6 Å", "SmRh ends, before relaxing and in one cell of its face, in Rh, Sm at 1.0 Å, Rh at 2.0 Å", "the potential has no spin, and was given Y in place of Sm"], "other_endings": ["in the same DFT with SmRh ending in Sm, Rh at 1.0 Å, Sm at 2.0 Å, which ranks 0.35 J/m² behind: electron barrier 0.39 eV, hole barrier 1.11 eV, dipole −1.83 eV and work of separation 0.84 J/m², with a bare work function of 2.52 eV for SmRh and Sm–S nearest across (its joined cell's furthest atom, of Sm, moved 0.21 Å)"], "bonding": "shortest distance across 2.34 Å (Rh–S, the film's atom first); contacts within 1.17 times their covalent radii and 0.7 Å of both atoms' shortest: Rh–S 4.9 per nm² at 2.34–2.35 Å, Sm–S 6.6 per nm² at 2.85–3.11 Å", "structure": {"cell_A": [[-1.584, 8.229, 0.0], [-6.335, -5.486, 0.0], [0.0, 0.0, 48.0]], "symbols": "S W S S W S S W S S W S S W S S W S S W S S W S S W S S W S S W S S W S S W S S W S S W S S W S S W S S W S S W S S W S S W S S W S S W S S W S S W S S W S S W S S W S Sm Rh Sm Rh Sm Rh Sm Rh Sm Rh Sm Rh Sm Rh Sm Rh Sm Rh Sm Rh Sm Rh Sm Rh Sm Rh Sm Rh Sm Rh Sm Rh Sm Rh Sm Rh", "substrate_atoms": 84, "positions_from_the_learned_potential_A": [[-3.17, -1.83, 6.93], [-4.75, -0.92, 8.49], [-3.17, -1.83, 10.05], [-4.75, -0.91, 13.11], [-3.17, -1.83, 14.67], [-4.75, -0.91, 16.23], [-3.17, -1.83, 19.32], [-4.75, -0.91, 20.88], [-3.17, -1.83, 22.44], [-4.75, -0.91, 25.47], [-3.15, -1.83, 27.03], [-4.75, -0.91, 28.56], [-4.75, 0.91, 6.93], [-6.34, 1.83, 8.49], [-4.75, 0.91, 10.05], [-6.33, 1.83, 13.11], [-4.75, 0.91, 14.67], [-6.33, 1.83, 16.23], [-4.75, 0.91, 19.32], [-6.33, 1.83, 20.88], [-4.75, 0.91, 22.44], [-6.34, 1.84, 25.5], [-4.75, 0.93, 27.03], [-6.32, 1.85, 28.64], [-1.58, 0.91, 6.93], [-3.17, 1.83, 8.49], [-1.58, 0.91, 10.05], [-3.17, 1.83, 13.11], [-1.58, 0.91, 14.67], [-3.17, 1.83, 16.23], [-1.58, 0.91, 19.32], [-3.17, 1.83, 20.88], [-1.58, 0.91, 22.44], [-3.16, 1.84, 25.49], [-1.59, 0.92, 27.07], [-3.19, 1.83, 28.66], [-3.17, 3.66, 6.93], [-4.75, 4.57, 8.49], [-3.17, 3.66, 10.05], [-4.75, 4.57, 13.11], [-3.17, 3.66, 14.67], [-4.75, 4.57, 16.23], [-3.17, 3.66, 19.32], [-4.75, 4.57, 20.88], [-3.17, 3.66, 22.44], [-4.74, 4.56, 25.49], [-3.16, 3.66, 27.07], [-4.74, 4.6, 28.66], [-6.33, 3.66, 6.93], [-6.34, -3.66, 8.49], [-6.33, 3.66, 10.05], [-6.33, -3.66, 13.11], [-6.33, 3.66, 14.67], [-6.33, -3.66, 16.23], [-6.33, 3.66, 19.32], [-6.33, -3.66, 20.88], [-6.33, 3.66, 22.44], [-6.34, -3.67, 25.5], [-6.32, 3.67, 27.06], [-6.35, -3.65, 28.64], [-6.33, -1.83, 6.93], [-1.58, 4.57, 8.49], [-6.33, -1.83, 10.05], [-1.58, 4.57, 13.11], [-6.33, -1.83, 14.67], [-1.58, 4.57, 16.23], [-6.33, -1.83, 19.32], [-1.58, 4.57, 20.88], [-6.33, -1.83, 22.44], [-1.59, 4.57, 25.49], [-6.34, -1.83, 27.03], [-1.56, 4.56, 28.65], [-1.58, 6.4, 6.93], [-1.58, -0.92, 8.49], [-1.58, 6.4, 10.05], [-1.58, -0.91, 13.11], [-1.58, 6.4, 14.67], [-1.58, -0.91, 16.23], [-1.58, 6.4, 19.32], [-1.58, -0.91, 20.88], [-1.58, 6.4, 22.44], [-1.56, -0.91, 25.5], [-1.58, 6.39, 27.06], [-1.57, -0.92, 28.64], [-5.78, 4.57, 41.07], [-3.14, 3.65, 40.04], [-5.25, 1.83, 39.15], [-5.78, 4.57, 38.25], [-3.14, 3.66, 37.19], [-5.25, 1.83, 36.27], [-5.78, 4.58, 35.25], [-3.14, 3.66, 34.25], [-5.25, 1.87, 33.34], [-5.75, 4.59, 32.4], [-3.14, 3.67, 31.08], [-5.15, 1.73, 30.67], [-7.37, 0.0, 41.07], [-4.73, -0.92, 40.04], [-6.84, -2.74, 39.15], [-7.37, -0.0, 38.25], [-4.72, -0.92, 37.19], [-6.84, -2.74, 36.27], [-7.36, -0.01, 35.25], [-4.73, -0.92, 34.31], [-0.53, 2.71, 33.35], [-7.36, -0.04, 32.4], [-4.74, -0.92, 31.33], [-6.8, -2.63, 30.69], [-2.62, 0.92, 41.07], [-7.9, 2.74, 40.04], [-3.67, 6.4, 39.15], [-2.62, 0.91, 38.25], [-7.89, 2.74, 37.19], [-3.67, 6.4, 36.27], [-2.62, 0.91, 35.25], [-7.89, 2.74, 34.22], [-3.63, 6.39, 33.34], [-2.65, 0.92, 32.4], [-7.89, 2.74, 31.17], [-2.24, -1.86, 30.68]], "relaxed_positions_A": [[-3.17, -1.83, 6.93], [-4.75, -0.92, 8.49], [-3.17, -1.83, 10.05], [-4.75, -0.91, 13.11], [-3.17, -1.83, 14.67], [-4.75, -0.91, 16.23], [-3.17, -1.83, 19.32], [-4.75, -0.91, 20.88], [-3.17, -1.83, 22.44], [-4.74, -0.92, 25.44], [-3.16, -1.84, 27.01], [-4.75, -0.92, 28.52], [-4.75, 0.91, 6.93], [-6.34, 1.83, 8.49], [-4.75, 0.91, 10.05], [-6.33, 1.83, 13.11], [-4.75, 0.91, 14.67], [-6.33, 1.83, 16.23], [-4.75, 0.91, 19.32], [-6.33, 1.83, 20.88], [-4.75, 0.91, 22.44], [-6.34, 1.83, 25.48], [-4.74, 0.92, 27.01], [-6.29, 1.83, 28.65], [-1.58, 0.91, 6.93], [-3.17, 1.83, 8.49], [-1.58, 0.91, 10.05], [-3.17, 1.83, 13.11], [-1.58, 0.91, 14.67], [-3.17, 1.83, 16.23], [-1.58, 0.91, 19.32], [-3.17, 1.83, 20.88], [-1.58, 0.91, 22.44], [-3.15, 1.84, 25.47], [-1.58, 0.92, 27.05], [-3.18, 1.81, 28.65], [-3.17, 3.66, 6.93], [-4.75, 4.57, 8.49], [-3.17, 3.66, 10.05], [-4.75, 4.57, 13.11], [-3.17, 3.66, 14.67], [-4.75, 4.57, 16.23], [-3.17, 3.66, 19.32], [-4.75, 4.57, 20.88], [-3.17, 3.66, 22.44], [-4.74, 4.55, 25.47], [-3.16, 3.65, 27.06], [-4.75, 4.59, 28.63], [-6.33, 3.66, 6.93], [-6.34, -3.66, 8.49], [-6.33, 3.66, 10.05], [-6.33, -3.66, 13.11], [-6.33, 3.66, 14.67], [-6.33, -3.66, 16.23], [-6.33, 3.66, 19.32], [-6.33, -3.66, 20.88], [-6.33, 3.66, 22.44], [-6.33, -3.68, 25.48], [-6.32, 3.65, 27.05], [-6.34, -3.63, 28.65], [-6.33, -1.83, 6.93], [-1.58, 4.57, 8.49], [-6.33, -1.83, 10.05], [-1.58, 4.57, 13.11], [-6.33, -1.83, 14.67], [-1.58, 4.57, 16.23], [-6.33, -1.83, 19.32], [-1.58, 4.57, 20.88], [-6.33, -1.83, 22.44], [-1.6, 4.58, 25.48], [-6.34, -1.84, 27.01], [-1.55, 4.56, 28.63], [-1.58, 6.4, 6.93], [-1.58, -0.92, 8.49], [-1.58, 6.4, 10.05], [-1.58, -0.91, 13.11], [-1.58, 6.4, 14.67], [-1.58, -0.91, 16.23], [-1.58, 6.4, 19.32], [-1.58, -0.91, 20.88], [-1.58, 6.4, 22.44], [-1.56, -0.91, 25.49], [-1.58, 6.39, 27.05], [-1.6, -0.95, 28.65], [-5.81, 4.59, 41.37], [-3.17, 3.67, 40.33], [-5.28, 1.84, 39.44], [-5.81, 4.58, 38.55], [-3.16, 3.67, 37.49], [-5.28, 1.84, 36.56], [-5.8, 4.59, 35.44], [-3.16, 3.67, 34.4], [-5.27, 1.87, 33.49], [-5.75, 4.6, 32.49], [-3.14, 3.67, 31.13], [-5.22, 1.75, 30.74], [-7.39, 0.01, 41.37], [-4.75, -0.91, 40.33], [-6.86, -2.73, 39.44], [-7.39, 0.01, 38.55], [-4.75, -0.9, 37.49], [-6.86, -2.73, 36.56], [-7.38, 0.0, 35.44], [-4.74, -0.91, 34.46], [-0.54, 2.75, 33.49], [-7.37, -0.04, 32.48], [-4.71, -0.91, 31.37], [-6.76, -2.68, 30.76], [-2.64, 0.93, 41.37], [-7.92, 2.75, 40.33], [-3.69, 6.41, 39.44], [-2.64, 0.92, 38.55], [-7.92, 2.75, 37.49], [-3.69, 6.41, 36.56], [-2.64, 0.92, 35.44], [-7.91, 2.75, 34.36], [-3.66, 6.4, 33.5], [-2.67, 0.96, 32.5], [-7.89, 2.75, 31.28], [-2.13, -1.8, 30.76]], "largest_force_eV_per_A": 0.063}, "run_times": ["structure search with the learned potential PET-MAD and D3 (120 atoms): 146 s on 16 vCPUs (Intel Xeon).", "r²SCAN+rVV10 potentials and edges of a bulk crystal in our DFT code (6 atoms): 7 s on 16 vCPUs (AMD EPYC).", "HSE06 band edges of a bulk crystal in our DFT code (6 atoms): 10 s on 16 vCPUs (AMD EPYC).", "r²SCAN+rVV10 relaxation of a slab in our DFT code, 5 runs (36 to 120 atoms): 33 to 295 s each on 16 vCPUs (Intel Xeon).", "r²SCAN+rVV10 single point of a slab in our DFT code, 2 runs (120 atoms): 290 to 412 s each on 60 vCPUs (Intel Xeon).", "r²SCAN+rVV10 single point of a slab in our DFT code, 3 runs (36 to 84 atoms): 98 to 161 s each on 16 vCPUs (Intel Xeon)."]}